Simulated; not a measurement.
{"property": "how strain changes a hop's barrier", "host": "fluorite-type CaF2", "formula": "CaF2", "defect": "Si on a site of Ca paired with a vacancy of Ca", "symbol": "Si_Ca–v_Ca", "charges": [0], "method": "Plane-wave PAW DFT, as the runs below name it.", "no_result": "The saddle search stopped at step 7 on a point that it couldn't confirm as either a saddle or a minimum.", "run_times": ["r²SCAN relaxation and search for lower states of the perfect supercell, in the DFT code (120 atoms): 142 s on 8 vCPUs (AMD EPYC).", "r²SCAN relaxation and search for lower states, in the DFT code (119 atoms): 150 s on 8 vCPUs (Intel Xeon).", "r²SCAN relaxations and searches for lower states under strain of the perfect supercell, in the DFT code, 5 runs (120 atoms): 189 to 493 s each on 8 vCPUs (AMD EPYC).", "r²SCAN relaxations and searches for lower states under strain, in the DFT code (119 atoms): 868 s on 8 vCPUs (Intel Xeon).", "r²SCAN saddle search and search for lower states, in the DFT code, 2 runs: 360 to 369 s each on 8 vCPUs (Intel Xeon)."]}